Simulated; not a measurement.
{"material": "C2/c LuNbO₄(010) on R-3m GeSb₂Te₄(0001)", "family": "junctions of semiconductors and insulators", "design": {"substrate": "GeSb2Te4", "film": "LuNbO4", "fit": 1}, "method": "One abrupt interface between two stoichiometric slabs in vacuum, at 0 K, with the film strained to the substrate. Indices are on the axes of each space group's standard setting. Each crystal was relaxed beforehand in r²SCAN+rVV10 in VASP. The learned potential PET-MAD ranked its faces and endings, and with D3 chose the arrangement, and but for magnetic metals and some other magnets set the film's thinning and inner displacements and each slab's far face, which DFT holds as they are. r²SCAN+rVV10 in our DFT code (PAW, 480 eV, dipole correction) relaxed up to 6 Å on each side of the interface, and the same atoms of each slab alone, for up to three pairs of endings. The values are those of the pair with the highest work of separation less the cost of its two cuts, which is the potential's less what the bare slabs gain in DFT. Band edges are those of the unstrained bulk crystals in HSE06, plus any spin–orbit shift, lined up by the atoms' potentials in each slab's middle, and followed to the interface along any field there. The spin–orbit shifts of GeSb₂Te₄ are HSE06's own, on that build. They're how far the whole zone's edges move, against the mean potential, when the coupling is turned on. The spin–orbit shifts of LuNbO₄ are from r²SCAN in VASP.", "check_against_measurements": {"summary": "The valence offsets were compared with published measurements on 103 pairs, whatever face was measured, and the conduction offsets on 40, many of them derived from measured gaps. They were 0.91 and 0.93 eV off (root mean square). Half of the valence offsets were within 0.38 eV, but 19 missed by over 1 eV, and the worst by 3.9 eV. Sorted afterwards, those with a face that is said to be made neutral by a partly filled plane, or with a warning of a field, did no better than predicting no change, and those with a gap of over 6 eV were about 1.2 eV off. The work and the dipole are unchecked. About a fifth of the library was added after this comparison: most of its magnets, ordered alloys and semimetals, every crystal of over 24 atoms, and those with Pr, Nd or a noble gas.", "properties": {"valence offset": {"bar": "missed, with a mean error in a change of 0.92 eV, against a bar of 0.35 and 1.76 for predicting no change", "least_change_taken_as_resolved": "0.95 eV"}, "conduction offset": {"bar": "missed, with a mean error in a change of 0.70 eV, against a bar of 0.35 and 1.42 for predicting no change", "least_change_taken_as_resolved": "0.95 eV"}}}, "known_limit": "Where our DFT code holds a lanthanide's 4f shell in the core, it uses pslibrary's PAW files with an added f projector. That projector was set by agreement with VASP, so a repeat in VASP isn't wholly independent. Our DFT code often warns that a k-mesh, which is shifted off Γ, lacks the crystal's symmetry. For 107 bulk crystals with that warning, the HSE06 gaps were within 0.1 eV of VASP's. Its effect on the slabs is untested.", "warnings": ["The 4f electrons of Lu are held in the core, as for a trivalent atom, by pslibrary's PAW files with an added f projector that was set by agreement with VASP.", "GeSb₂Te₄ is a small ordered cell, which stands for a crystal whose mixed atoms are usually disordered. Its gap and band edges may differ from a random one's by a few tenths of an eV.", "Nothing tests how far the two crystals would react in time, or whether this interface could be grown. Other faces, endings or oxygen contents can give very different values."], "caution": "Some of these results are doubtful; see the notes after them.", "substrate": {"formula": "GeSb2Te4", "space_group": "R-3m", "lattice_lengths_A": [4.26, 4.26, 41.25], "face": "(0001)", "cells_in_the_ending": 1, "outer_planes_before_relaxing": "Te, Sb at 1.7 Å", "on_the_relaxed_bare_face": "each element's outermost atom lies at a depth of 0.0 Å for Te, 1.7 Å for Sb and 5.4 Å for Ge", "hse06_gap_eV": 0.12, "r2scan_rvv10_gap_without_spin_orbit_coupling_eV": 0.31, "spin_orbit_coupling_included": true, "bare_ionisation_energy_eV": 4.57, "bare_electron_affinity_eV": 4.44}, "film": {"formula": "LuNbO4", "space_group": "C2/c", "lattice_lengths_A": null, "face": "(010)", "cells_in_the_ending": 1, "outer_planes_before_relaxing": "O₂, LuNb at 1.0 Å, O₂ at 1.9 Å, O₂ at 2.6 Å", "on_the_relaxed_bare_face": "each element's outermost atom lies at a depth of 0.0 Å for O, 1.0 Å for Nb and 1.0 Å for Lu", "note": "The lattice lengths are the unstrained crystal's, and the bare levels the strained film's.", "hse06_gap_eV": 5.19, "r2scan_rvv10_gap_without_spin_orbit_coupling_eV": 4.1, "spin_orbit_coupling_included": true, "bare_ionisation_energy_eV": 8.65, "bare_electron_affinity_eV": 3.46}, "fit": null, "values": {"valence_offset_eV": -3.87, "conduction_offset_eV": 1.19, "work_of_separation_J_per_m2": 0.32, "shortest_distance_across_A": 3.22, "interface_dipole_eV": 0.21, "alignment": "straddling (type I), with the lower conduction edge in GeSb₂Te₄ and the higher valence edge in GeSb₂Te₄"}, "standard_errors": {}, "definitions": {"valence_offset_eV": "The film's valence edge less the substrate's.", "conduction_offset_eV": "The film's conduction edge less the substrate's.", "work_of_separation_J_per_m2": "The energy to part the interface into two relaxed slabs, with the film still strained.", "shortest_distance_across_A": "The shortest distance between an atom of the substrate and one of the film.", "interface_dipole_eV": "How far joining raises the film's levels against the substrate's, from where a common vacuum level puts them."}, "search": ["the learned potential PET-MAD, with D3's dispersion, relaxed 32 placings, and has a work of separation of 0.30 J/m² for this one", "GeSb₂Te₄ ends, before relaxing and in one cell of its face, in Te, Sb at 1.7 Å", "LuNbO₄ ends, before relaxing and in one cell of its face, in O₂, LuNb at 1.0 Å, O₂ at 1.9 Å, O₂ at 2.6 Å"], "other_endings": [], "bonding": "shortest distance across 3.22 Å (O–Te, the film's atom first); contacts within 1.17 times their covalent radii and 0.7 Å of both atoms' shortest: none", "structure": {"cell_A": [[0.0, 7.378, 0.0], [-10.65, -3.689, 0.0], [0.0, 0.0, 61.44]], "symbols": "Te Sb Te Ge Te Sb Te Te Sb Te Ge Te Sb Te Te Sb Te Ge Te Sb Te Te Sb Te Ge Te Sb Te Te Sb Te Ge Te Sb Te Te Sb Te Ge Te Sb Te Te Sb Te Ge Te Sb Te Te Sb Te Ge Te Sb Te Te Sb Te Ge Te Sb Te Te Sb Te Ge Te Sb Te O O Lu Nb O O O O Nb Lu O O O O Lu Nb O O O O Nb Lu O O O O Lu Nb O O O O Nb Lu O O O O Lu Nb O O O O Nb Lu O O O O Lu Nb O O O O Nb Lu O O O O Lu Nb O O O O Nb Lu O O O O Lu Nb O O O O Nb Lu O O O O Lu Nb O O O O Nb Lu O O O O Lu Nb O O O O Nb Lu O O O O Lu Nb O O O O Nb Lu O O O O Lu Nb O O O O Nb Lu O O O O Lu Nb O O O O Nb Lu O O", "substrate_atoms": 70, "positions_from_the_learned_potential_A": [[-8.52, 2.46, 6.86], [-6.38, 1.23, 8.56], [-8.52, 0.0, 10.57], [-8.52, 2.46, 12.22], [-6.39, 1.23, 13.91], [-6.39, 3.69, 15.92], [-8.52, 2.46, 17.62], [-6.39, 1.23, 20.58], [-8.52, 0.0, 22.28], [-8.52, 2.46, 24.28], [-6.39, 1.23, 25.97], [-6.39, 3.69, 27.59], [-8.52, 2.46, 29.67], [-6.45, 1.18, 31.34], [-4.26, 2.46, 6.86], [-2.12, 1.23, 8.56], [-4.26, 0.0, 10.57], [-4.26, 2.46, 12.22], [-2.13, 1.23, 13.91], [-2.13, 3.69, 15.92], [-4.26, 2.46, 17.62], [-2.13, 1.23, 20.58], [-4.26, 0.0, 22.28], [-4.26, 2.46, 24.28], [-2.13, 1.23, 25.97], [-2.16, 3.67, 27.63], [-4.24, 2.47, 29.63], [-2.14, 1.25, 31.3], [-6.39, -1.23, 6.86], [-4.25, 4.92, 8.56], [-6.39, 3.69, 10.57], [-6.39, -1.23, 12.22], [-4.26, 4.92, 13.91], [-4.26, -0.0, 15.92], [-6.39, -1.23, 17.62], [-4.26, 4.92, 20.58], [-6.39, 3.69, 22.28], [-6.39, -1.23, 24.28], [-4.26, 4.92, 25.97], [-4.26, -0.0, 27.59], [-6.42, -1.22, 29.62], [-4.22, 4.87, 31.35], [-10.65, -1.23, 6.86], [-8.51, -2.46, 8.56], [-10.65, -3.69, 10.57], [-10.65, -1.23, 12.22], [-8.52, -2.46, 13.91], [-8.52, -0.0, 15.92], [-10.65, -1.23, 17.62], [-8.52, -2.46, 20.58], [-10.65, -3.69, 22.28], [-10.65, -1.23, 24.28], [-8.52, -2.46, 25.97], [-8.5, -0.02, 27.63], [-0.0, 2.46, 29.61], [-8.52, -2.45, 31.28], [-2.13, 6.15, 6.86], [-10.64, 1.23, 8.56], [-2.13, 3.69, 10.57], [-2.13, 6.15, 12.22], [-0.0, 4.92, 13.91], [-0.0, 7.38, 15.92], [-2.13, 6.15, 17.62], [-0.0, 4.92, 20.58], [-2.13, 3.69, 22.28], [-2.13, 6.15, 24.28], [-0.0, 4.92, 25.97], [-0.0, 0.04, 27.64], [-2.14, 6.15, 29.68], [-10.65, 1.31, 31.35], [-3.31, 1.34, 54.58], [-7.33, 1.23, 54.58], [-5.32, 1.28, 53.59], [-8.87, 1.28, 53.59], [-5.44, 3.26, 52.72], [-8.75, 2.99, 52.71], [-6.92, 1.12, 51.92], [-3.72, 1.43, 51.92], [-7.09, -0.57, 51.07], [-7.09, 3.12, 50.94], [-9.12, 2.82, 50.02], [-5.05, 3.43, 50.03], [-6.8, 1.56, 49.22], [-7.37, 4.69, 49.22], [-8.86, 1.28, 48.29], [-5.31, 1.28, 48.15], [-5.48, -0.41, 47.26], [-5.14, 2.96, 47.27], [-6.92, 4.81, 46.59], [-7.25, 1.44, 46.6], [-7.09, 3.12, 45.71], [-7.09, -0.57, 45.57], [-5.6, 2.84, 44.64], [-5.03, -0.28, 44.64], [-3.25, 1.56, 43.89], [-7.37, 1.0, 43.89], [-5.31, 1.28, 42.96], [-8.86, 1.28, 42.81], [-5.48, 3.28, 41.93], [-8.69, 2.96, 41.93], [-6.92, 1.12, 41.26], [-3.7, 1.44, 41.26], [-7.09, -0.57, 40.38], [-7.09, 3.12, 40.24], [-9.15, 2.84, 39.3], [-5.03, 3.41, 39.3], [-6.83, 1.59, 38.5], [-7.35, 4.67, 38.49], [-5.31, 4.97, 37.6], [-5.32, 1.28, 37.46], [-5.46, -0.41, 36.59], [-5.17, 2.97, 36.59], [-6.98, 4.86, 35.81], [-7.2, 1.39, 35.83], [-7.1, 3.12, 34.99], [-7.09, -0.55, 34.93], [-5.58, 3.08, 33.96], [-5.07, -0.5, 33.96], [-10.41, 1.34, 54.58], [-3.78, 4.92, 54.58], [-1.77, 4.97, 53.59], [-5.32, 4.97, 53.59], [-1.89, -0.43, 52.72], [-5.2, -0.7, 52.71], [-3.37, 4.81, 51.92], [-0.17, 5.12, 51.92], [-3.54, 3.12, 51.07], [-3.54, -0.56, 50.94], [-5.57, -0.87, 50.02], [-1.5, -0.26, 50.03], [-3.25, 5.25, 49.22], [-3.82, 1.0, 49.22], [-5.31, 4.97, 48.29], [-1.76, 4.97, 48.15], [-1.93, 3.28, 47.26], [-1.59, 6.65, 47.27], [-3.37, 1.12, 46.59], [-3.7, 5.13, 46.6], [-3.54, -0.57, 45.71], [-3.54, 3.12, 45.57], [-2.05, 6.53, 44.64], [-1.48, 3.41, 44.64], [-10.35, 1.56, 43.89], [-3.82, 4.69, 43.89], [-1.76, 4.97, 42.96], [-5.31, 4.97, 42.81], [-1.93, -0.41, 41.93], [-5.14, -0.73, 41.93], [-3.37, 4.81, 41.26], [-0.15, 5.13, 41.26], [-3.54, 3.12, 40.38], [-3.54, -0.57, 40.24], [-5.6, -0.85, 39.3], [-1.48, -0.28, 39.3], [-3.28, 5.27, 38.5], [-3.8, 0.98, 38.49], [-1.76, 1.28, 37.6], [-1.76, 4.96, 37.46], [-1.91, 3.27, 36.59], [-1.62, 6.66, 36.6], [-3.42, 1.17, 35.8], [-3.67, 5.08, 35.83], [-3.55, -0.57, 34.99], [-3.55, 3.14, 34.92], [-2.03, -0.65, 33.96], [-1.52, 3.2, 33.96], [-6.86, -2.35, 54.58], [-0.23, 1.23, 54.58], [-8.87, -2.41, 53.59], [-1.77, 1.28, 53.59], [-8.99, -0.43, 52.72], [-1.65, 2.99, 52.71], [-10.47, -2.57, 51.92], [-7.27, -2.25, 51.92], [-10.64, 3.12, 51.07], [-10.64, -0.56, 50.94], [-2.02, 2.82, 50.02], [-8.6, -0.26, 50.03], [-10.35, -2.12, 49.22], [-0.27, 4.69, 49.22], [-1.76, 1.28, 48.29], [-8.86, -2.41, 48.15], [-9.03, 3.28, 47.26], [-8.69, -0.73, 47.27], [-10.47, 1.12, 46.59], [-0.15, 1.44, 46.6], [-10.64, -0.57, 45.71], [-10.64, 3.12, 45.57], [-9.15, -0.85, 44.64], [-8.58, 3.41, 44.64], [-6.8, -2.12, 43.89], [-0.27, 1.0, 43.89], [-8.86, -2.41, 42.96], [-1.76, 1.28, 42.81], [-9.03, -0.41, 41.93], [-1.59, 2.96, 41.93], [-10.47, -2.57, 41.26], [-7.25, -2.25, 41.26], [-10.64, 3.12, 40.38], [-10.64, -0.57, 40.24], [-2.05, 2.84, 39.3], [-8.58, -0.28, 39.3], [-10.38, -2.1, 38.48], [-0.25, 4.67, 38.5], [-8.86, 1.28, 37.61], [-8.86, -2.41, 37.45], [-9.01, 3.27, 36.59], [-8.72, -0.72, 36.59], [-10.52, 1.16, 35.83], [-0.11, 1.38, 35.79], [-10.64, -0.57, 34.98], [-0.0, 6.79, 34.92], [-9.12, -0.6, 33.96], [-8.62, 3.14, 33.96]], "relaxed_positions_A": [[-8.52, 2.46, 6.86], [-6.38, 1.23, 8.56], [-8.52, 0.0, 10.57], [-8.52, 2.46, 12.22], [-6.39, 1.23, 13.91], [-6.39, 3.69, 15.92], [-8.52, 2.46, 17.62], [-6.39, 1.23, 20.58], [-8.52, 0.0, 22.28], [-8.52, 2.46, 24.28], [-6.39, 1.23, 25.97], [-6.39, 3.69, 27.63], [-8.52, 2.48, 29.69], [-6.45, 1.21, 31.36], [-4.26, 2.46, 6.86], [-2.12, 1.23, 8.56], [-4.26, 0.0, 10.57], [-4.26, 2.46, 12.22], [-2.13, 1.23, 13.91], [-2.13, 3.69, 15.92], [-4.26, 2.46, 17.62], [-2.13, 1.23, 20.58], [-4.26, 0.0, 22.28], [-4.26, 2.46, 24.28], [-2.13, 1.23, 25.97], [-2.14, 3.69, 27.67], [-4.25, 2.49, 29.64], [-2.16, 1.27, 31.34], [-6.39, -1.23, 6.86], [-4.25, 4.92, 8.56], [-6.39, 3.69, 10.57], [-6.39, -1.23, 12.22], [-4.26, 4.92, 13.91], [-4.26, 0.0, 15.92], [-6.39, -1.23, 17.62], [-4.26, 4.92, 20.58], [-6.39, 3.69, 22.28], [-6.39, -1.23, 24.28], [-4.26, 4.92, 25.97], [-4.26, 0.01, 27.63], [-6.41, -1.2, 29.63], [-4.23, 4.9, 31.37], [-10.65, -1.23, 6.86], [-8.51, -2.46, 8.56], [-10.65, -3.69, 10.57], [-10.65, -1.23, 12.22], [-8.52, -2.46, 13.91], [-8.52, 0.0, 15.92], [-10.65, -1.23, 17.62], [-8.52, -2.46, 20.58], [-10.65, -3.69, 22.28], [-10.65, -1.23, 24.28], [-8.52, -2.46, 25.97], [-8.52, -0.0, 27.67], [0.0, 2.48, 29.63], [-8.5, -2.43, 31.32], [-2.13, 6.15, 6.86], [-10.64, 1.23, 8.56], [-2.13, 3.69, 10.57], [-2.13, 6.15, 12.22], [0.0, 4.92, 13.91], [0.0, 7.38, 15.92], [-2.13, 6.15, 17.62], [0.0, 4.92, 20.58], [-2.13, 3.69, 22.28], [-2.13, 6.15, 24.28], [0.0, 4.92, 25.97], [-0.01, 0.03, 27.66], [-2.14, 6.17, 29.71], [-10.65, 1.32, 31.38], [-3.32, 1.33, 54.53], [-7.33, 1.23, 54.54], [-5.33, 1.28, 53.54], [-8.88, 1.28, 53.55], [-5.45, 3.25, 52.67], [-8.76, 2.99, 52.67], [-6.92, 1.12, 51.88], [-3.72, 1.43, 51.88], [-7.09, -0.57, 51.03], [-7.09, 3.12, 50.9], [-9.13, 2.81, 49.98], [-5.06, 3.43, 49.98], [-6.81, 1.56, 49.17], [-7.38, 4.68, 49.18], [-8.87, 1.28, 48.24], [-5.32, 1.27, 48.1], [-5.48, -0.41, 47.21], [-5.15, 2.96, 47.22], [-6.92, 4.8, 46.55], [-7.26, 1.43, 46.55], [-7.09, 3.12, 45.67], [-7.09, -0.57, 45.52], [-5.6, 2.84, 44.59], [-5.03, -0.28, 44.59], [-3.26, 1.56, 43.84], [-7.38, 0.99, 43.84], [-5.32, 1.28, 42.91], [-8.87, 1.27, 42.77], [-5.48, 3.28, 41.88], [-8.7, 2.96, 41.89], [-6.92, 1.11, 41.21], [-3.71, 1.43, 41.22], [-7.09, -0.57, 40.33], [-7.09, 3.12, 40.19], [-9.15, 2.84, 39.26], [-5.03, 3.4, 39.26], [-6.84, 1.58, 38.5], [-7.34, 4.66, 38.49], [-5.31, 4.97, 37.56], [-5.32, 1.28, 37.46], [-5.48, -0.41, 36.6], [-5.15, 2.96, 36.6], [-6.96, 4.85, 35.81], [-7.23, 1.39, 35.84], [-7.09, 3.12, 34.98], [-7.09, -0.56, 34.94], [-5.56, 3.06, 33.98], [-5.08, -0.49, 33.98], [-10.42, 1.33, 54.53], [-3.78, 4.92, 54.54], [-1.78, 4.96, 53.54], [-5.33, 4.97, 53.55], [-1.9, -0.44, 52.67], [-5.21, -0.7, 52.67], [-3.37, 4.81, 51.88], [-0.17, 5.12, 51.88], [-3.54, 3.12, 51.03], [-3.54, -0.57, 50.9], [-5.58, -0.88, 49.98], [-1.51, -0.26, 49.98], [-3.26, 5.25, 49.17], [-3.83, 0.99, 49.18], [-5.32, 4.96, 48.24], [-1.77, 4.96, 48.1], [-1.93, 3.28, 47.21], [-1.6, 6.65, 47.22], [-3.37, 1.11, 46.55], [-3.71, 5.12, 46.55], [-3.54, -0.57, 45.67], [-3.54, 3.12, 45.52], [-2.05, 6.53, 44.59], [-1.48, 3.4, 44.59], [-10.36, 1.56, 43.84], [-3.83, 4.68, 43.84], [-1.77, 4.96, 42.91], [-5.32, 4.96, 42.77], [-1.93, -0.41, 41.88], [-5.15, -0.73, 41.89], [-3.37, 4.8, 41.21], [-0.16, 5.12, 41.22], [-3.54, 3.12, 40.33], [-3.54, -0.57, 40.19], [-5.6, -0.85, 39.26], [-1.48, -0.28, 39.26], [-3.29, 5.27, 38.49], [-3.79, 0.97, 38.49], [-1.77, 1.28, 37.55], [-1.76, 4.96, 37.47], [-1.94, 3.28, 36.6], [-1.6, 6.65, 36.6], [-3.39, 1.16, 35.81], [-3.69, 5.08, 35.83], [-3.54, -0.57, 34.97], [-3.54, 3.13, 34.94], [-2.01, -0.67, 33.98], [-1.53, 3.22, 33.98], [-6.87, -2.35, 54.53], [-0.23, 1.23, 54.54], [-8.88, -2.41, 53.54], [-1.78, 1.28, 53.55], [-9.0, -0.44, 52.67], [-1.66, 2.99, 52.67], [-10.47, -2.57, 51.88], [-7.27, -2.26, 51.88], [-10.64, 3.12, 51.03], [-10.64, -0.57, 50.9], [-2.03, 2.81, 49.98], [-8.61, -0.26, 49.98], [-10.36, -2.13, 49.17], [-0.28, 4.68, 49.18], [-1.77, 1.28, 48.24], [-8.87, -2.42, 48.1], [-9.03, 3.28, 47.21], [-8.7, -0.73, 47.22], [-10.47, 1.11, 46.55], [-0.16, 1.43, 46.55], [-10.64, -0.57, 45.67], [-10.64, 3.12, 45.52], [-9.15, -0.85, 44.59], [-8.58, 3.4, 44.59], [-6.81, -2.13, 43.84], [-0.28, 0.99, 43.84], [-8.87, -2.41, 42.91], [-1.77, 1.27, 42.77], [-9.03, -0.41, 41.88], [-1.6, 2.96, 41.89], [-10.47, -2.58, 41.21], [-7.26, -2.26, 41.22], [-10.64, 3.12, 40.33], [-10.64, -0.57, 40.19], [-2.05, 2.84, 39.26], [-8.58, -0.28, 39.26], [-10.39, -2.1, 38.48], [-0.24, 4.66, 38.5], [-8.87, 1.27, 37.56], [-8.86, -2.41, 37.46], [-9.04, 3.28, 36.6], [-8.7, -0.73, 36.6], [-10.5, 1.16, 35.85], [-0.14, 1.39, 35.8], [-10.64, -0.56, 34.97], [0.0, 6.79, 34.95], [-9.11, -0.61, 33.98], [-8.63, 3.16, 33.99]], "largest_force_eV_per_A": 0.048}, "notes_on_the_results": {"warnings": ["Spin–orbit coupling may close or invert GeSb₂Te₄'s gap, so its edges may be out by a few tenths of an eV.", "The comparison with measurements had no search of the whole zone, and took every spin–orbit shift from r²SCAN, so it doesn't test how the edges of GeSb₂Te₄ are found here."], "why_null": "Values of lattice_lengths_A and fit that aren't known to be sound are left out."}, "run_times": ["structure search with the learned potential PET-MAD and D3 (214 atoms): 464 s on 16 vCPUs (AMD EPYC).", "r²SCAN+rVV10 potentials and edges of a bulk crystal in our DFT code (7 atoms): 18 s on 16 vCPUs (Intel Xeon).", "HSE06 band edges of a bulk crystal in our DFT code (7 atoms): 31 s on 16 vCPUs (AMD EPYC).", "r²SCAN+rVV10 potentials and edges of a bulk crystal in our DFT code (12 atoms): 8 s on 16 vCPUs (AMD EPYC).", "HSE06 band edges of a bulk crystal in our DFT code (12 atoms): 42 s on 16 vCPUs (AMD EPYC).", "r²SCAN+rVV10 relaxation of a slab in our DFT code, 3 runs (144 to 214 atoms): 638 to 7,214 s each on 16 vCPUs (AMD EPYC).", "r²SCAN+rVV10 single point of a slab in our DFT code (214 atoms): 1,837 s on 60 vCPUs (Intel Xeon).", "r²SCAN+rVV10 relaxation of a slab in our DFT code (70 atoms): 39 s on 16 vCPUs (AMD EPYC).", "r²SCAN+rVV10 single point of a slab in our DFT code (70 atoms): 30 s on 16 vCPUs (AMD EPYC).", "r²SCAN+rVV10 single point of a slab in our DFT code (144 atoms): 246 s on 16 vCPUs (AMD EPYC).", "HSE06 band edges of GeSb₂Te₄, at listed points and over the zone, in our DFT code (7 atoms): 35 s on 16 vCPUs (Intel Xeon).", "HSE06 band edges of GeSb₂Te₄ over the zone, without and with spin–orbit coupling, each started from r²SCAN, in our DFT code (7 atoms): 131 s on 16 vCPUs (Intel Xeon).", "HSE06 band edges of LuNbO₄, at listed points and over the zone, in our DFT code (12 atoms): 13 s on 16 vCPUs (Intel Xeon)."]}